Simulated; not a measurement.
{"title": "Ordered monolayers of R–PO(OH)₂ (R = phenyl) on bare wurtzite ZnO(10-10)", "method": "Plane-wave PAW DFT in VASP 6.6.1, at 0 K with no vibrations. rev-vdW-DF2 relaxed the structures, and r²SCAN+rVV10, optB88-vdW and BEEF-vdW are single points on those. The three vdW-DFs use VASP's recommended PAW datasets at 500 eV, and r²SCAN+rVV10 harder ones at 600 eV. The single points have real-space projectors, a dipole correction and on a metal a finer mesh of k-points than the relaxations. Smearing is Gaussian, of 0.15 eV on a metal and otherwise 0.03, and energies are extrapolated to none. At each density, rigid molecules with extended chains were packed from random starts, the learned potential PET-MAD-S with D3 relaxed and varied the best of those, and DFT relaxed the lowest few. The free molecule is the lowest of up to four conformers, with its chain extended. A second search on the potential began from the lowest arrangements of the heads and their protons that it had found with ethyl tails.", "known_errors": "This kind of calculation missed our marks against measured monolayers, each of which was compared at its measured density, or else at the one with the lowest energy per molecule. For 33 layers the change of work function was off by 0.5 to 0.6 eV (69 to 87%, by the functional), mostly too negative, which is about as poor as guessing one value. Only 8 of those were measured from a clean face, and there rev-vdW-DF2 was off by 0.4 eV (56%). The tilts of 22 were off by 23° (109%), mostly too large. The thicknesses of 13 were off by 18%, and the densities of 18 by 19%, both mostly too small. The energies are unchecked. A second, harder search of 55 random layers found a packing over 0.1 eV lower for 3 of them, by up to 0.3 eV (16%). It moved their changes of work function, which depend strongly on the packing, by about 0.14 eV (12%) on average, and by up to 1.6 eV. Finer k-points moved 16 layers' energies by at most 0.02 eV (0.3% on average). The layer is a perfect crystal with at most three molecules in its cell, on a flat face. So small a cell can space the heads unevenly, which overstates a layer's crowding. A real layer has disordered chains, domains and pinholes, and may rebuild the face, as thiolates do on Cu, Ag and Au by binding adatoms. The search started from the stated form of the head, with acidic protons free to move, so another form may be lower. No barrier to forming the layer, or to its falling apart, was calculated. The energies leave out the entropy that a gas loses on binding, and any solvent, so they don't by themselves say which density forms. ", "face": {"name": "bare wurtzite ZnO(10-10)", "made": "The slab was cut from the bulk crystal, with 4 bilayers, of which the lowest 2 are held. Its back is bare and relaxed. It keeps the lattice constants of r²SCAN+rVV10, and was relaxed again in each layer's own cell."}, "molecule": {"formula": "C₆H₇O₃P", "smiles": "OP(=O)(O)c1ccccc1", "R": "phenyl"}, "equation": "R–PO(OH)₂ → RPO₃H* + H*", "notation": "* marks what is on the face, and a negative energy is downhill from the clean face and the gas. The H* is on one of the face's anions. A tilt is from the face's normal, and the thickness runs from the clean face's highest atom to each molecule's highest, both other than H, and is averaged over the cell's molecules. The change of work function is that of the vacuum level over the face, against that under the slab. It leaves out band bending.", "layers": [{"molecules_per_nm²": 3.98, "area_per_molecule_Å²": 25.1, "molecules_in_the_cell": 2, "k_points": "2×3", "energy_of_the_equation_per_molecule_eV": {"rev-vdW-DF2": -3.2, "r²SCAN+rVV10": -3.51, "optB88-vdW": -3.49, "BEEF-vdW": -2.76}, "energy_per_area_in_rev-vdW-DF2_eV_per_nm²": -12.7, "change_of_work_function_eV": {"rev-vdW-DF2": -0.58, "r²SCAN+rVV10": -0.48, "optB88-vdW": -0.57, "BEEF-vdW": -0.43}, "tilt_of_each_tail_degrees": [19, 21], "thickness_Å": 6.8, "each_molecule's_bonds_to_the_face_Å": ["O–Zn 1.93, O–Zn 2.09", "O–Zn 1.99, O–Zn 2.10"], "packings_relaxed_with_the_potential": 476, "DFT's_other_packings_above_it_eV_per_molecule": [0.03, 0.08], "notes_on_the_results": {"doubts": ["Protons moved as it relaxed. In each cell the molecules have given 3 to the face, where by the equation they give 2. The values are of the relaxed structure."]}}, {"molecules_per_nm²": 2.98, "area_per_molecule_Å²": 33.5, "molecules_in_the_cell": 1, "k_points": "3×3", "energy_of_the_equation_per_molecule_eV": {"rev-vdW-DF2": -3.52, "r²SCAN+rVV10": -3.82, "optB88-vdW": -3.76, "BEEF-vdW": -3.17}, "energy_per_area_in_rev-vdW-DF2_eV_per_nm²": -10.5, "change_of_work_function_eV": {"rev-vdW-DF2": -0.72, "r²SCAN+rVV10": -0.64, "optB88-vdW": -0.72, "BEEF-vdW": -0.6}, "tilt_of_each_tail_degrees": [18], "thickness_Å": 6.8, "each_molecule's_bonds_to_the_face_Å": ["O–Zn 1.94, O–Zn 1.98"], "packings_relaxed_with_the_potential": 213, "DFT's_other_packings_above_it_eV_per_molecule": [0.0, 0.12]}, {"molecules_per_nm²": 2.39, "area_per_molecule_Å²": 41.9, "molecules_in_the_cell": 2, "k_points": "2×2", "energy_of_the_equation_per_molecule_eV": {"rev-vdW-DF2": -3.55, "r²SCAN+rVV10": -3.86, "optB88-vdW": -3.8, "BEEF-vdW": -3.21}, "energy_per_area_in_rev-vdW-DF2_eV_per_nm²": -8.5, "change_of_work_function_eV": {"rev-vdW-DF2": -0.17, "r²SCAN+rVV10": -0.08, "optB88-vdW": -0.17, "BEEF-vdW": -0.05}, "tilt_of_each_tail_degrees": [24, 63], "thickness_Å": 5.8, "each_molecule's_bonds_to_the_face_Å": ["O–Zn 1.92, O–Zn 1.97", "O–Zn 1.92, O–Zn 1.95"], "packings_relaxed_with_the_potential": 479, "DFT's_other_packings_above_it_eV_per_molecule": [0.07, 0.13], "notes_on_the_results": {"doubts": ["Protons moved as it relaxed. In each cell the molecules have given 3 to the face, where by the equation they give 2. The values are of the relaxed structure."]}}], "between_the_densities": {"molecules_per_nm²_with_the_lowest_energy_per_molecule": {"rev-vdW-DF2": 2.39, "r²SCAN+rVV10": 2.39, "optB88-vdW": 2.39, "BEEF-vdW": 2.39}, "one_density_is_within_0.05_eV_of_the_lowest_in_every_method": true, "energy_of_each_added_molecule_eV": {"from 2.39 to 2.98 per nm²": {"rev-vdW-DF2": -3.4, "r²SCAN+rVV10": -3.6, "optB88-vdW": -3.6, "BEEF-vdW": -3.0}, "from 2.98 to 3.98 per nm²": {"rev-vdW-DF2": -2.2, "r²SCAN+rVV10": -2.6, "optB88-vdW": -2.7, "BEEF-vdW": -1.5}}, "note": "An added molecule's energy is a small difference between two layers, which magnifies their errors several times."}, "structure_of_one_layer": {"molecules_per_nm²": 3.98, "cell_Å": [[-6.451, 5.196, 0.0], [-3.226, -5.196, 0.0], [0.0, 0.0, 36.0]], "atoms_Å": ["Zn -8.07 0.16 1.34 held", "O -4.84 1.97 1.00 held", "Zn -3.23 2.58 1.82 held", "O -6.46 -0.66 1.96 held", "Zn -6.45 5.18 3.88 held", "O -6.45 1.94 3.77 held", "Zn -4.84 2.56 4.68 held", "O -8.06 -0.67 4.76 held", "Zn -8.05 -0.03 6.64", "O -4.83 1.96 6.61", "Zn -6.46 2.54 7.57", "O -6.44 4.53 7.58", "Zn -6.47 -0.09 9.51", "O -6.51 1.89 9.45", "Zn -4.88 2.50 10.43", "O -8.10 -0.72 10.42", "Zn -4.84 0.16 1.34 held", "O -4.84 -3.22 1.00 held", "Zn -3.23 -2.62 1.82 held", "O -3.23 -0.66 1.96 held", "Zn -6.45 -0.02 3.88 held", "O -3.22 1.94 3.77 held", "Zn -4.84 -2.64 4.68 held", "O -4.84 -0.67 4.76 held", "Zn -4.85 -0.03 6.65", "O -4.84 -3.25 6.59", "Zn -3.21 2.53 7.62", "O -6.44 -0.67 7.62", "Zn -3.24 -0.02 9.45", "O -3.19 1.94 9.52", "Zn -4.89 -2.74 10.82", "O -4.81 -0.71 10.47", "Zn -1.62 0.16 1.34 held", "O -8.07 1.97 1.00 held", "Zn -6.45 2.58 1.82 held", "O -6.46 4.54 1.96 held", "Zn -3.23 -0.02 3.88 held", "O -3.22 -3.26 3.77 held", "Zn -8.06 2.56 4.68 held", "O -1.61 -0.67 4.76 held", "Zn -1.61 -0.03 6.64", "O -8.09 1.95 6.60", "Zn -3.25 -2.64 7.60", "O -3.23 -0.65 7.60", "Zn -6.39 5.25 9.40", "O -3.30 -3.19 9.50", "Zn -1.63 -2.69 10.47", "O -1.57 -0.69 10.31", "O -4.08 -4.15 12.13", "P -2.70 -4.02 12.90", "O -1.95 -2.79 12.36", "O -1.94 -5.34 12.78", "C -3.10 -3.71 14.63", "C -3.43 -4.78 15.47", "C -3.80 -4.52 16.79", "C -3.84 -3.21 17.27", "C -3.51 -2.15 16.43", "C -3.14 -2.39 15.11", "H -1.72 -5.65 11.53", "H -3.38 -5.81 15.10", "H -4.06 -5.36 17.45", "H -4.14 -3.02 18.31", "H -3.54 -1.12 16.80", "H -2.90 -1.56 14.44", "O -5.08 1.42 12.07", "P -3.90 1.79 13.02", "O -2.99 2.85 12.41", "O -3.08 0.44 13.27", "C -4.57 2.22 14.62", "C -5.78 1.64 15.03", "C -6.24 1.85 16.33", "C -5.49 2.63 17.21", "C -4.30 3.23 16.80", "C -3.83 3.02 15.50", "H -2.12 0.58 12.98", "H -6.36 1.03 14.33", "H -7.19 1.41 16.65", "H -5.85 2.79 18.23", "H -3.72 3.85 17.48", "H -2.90 3.48 15.16", "H -1.41 -0.27 11.20", "H -4.88 -0.17 11.31"]}, "run_times": ["rev-vdW-DF2 relaxation of a molecule in VASP, with the learned potential PET-MAD-S choosing the steps, 2 runs (17 atoms): 363 to 450 s each on 32 vCPUs (AMD EPYC, Intel Xeon).", "single points of a molecule in VASP, in rev-vdW-DF2, optB88-vdW, BEEF-vdW (17 atoms): 207 s on 32 vCPUs (Intel Xeon).", "single points of a molecule in VASP, in r²SCAN+rVV10 (17 atoms): 248 s on 32 vCPUs (AMD EPYC).", "search over packings with the learned potential PET-MAD-S and D3, 20 runs (74 to 114 atoms): 521 to 1,507 s each on 32 vCPUs (AMD EPYC, Intel Xeon).", "rev-vdW-DF2 relaxation in VASP, with the learned potential PET-MAD-S choosing the steps, 9 runs (80 to 114 atoms): 436 to 2,547 s each on 32 vCPUs (AMD EPYC, Intel Xeon).", "rev-vdW-DF2 relaxation in VASP, with the learned potential PET-MAD-S choosing the steps, 9 runs (32 to 49 atoms): 491 to 1,682 s each on 16 vCPUs (AMD EPYC, Intel Xeon).", "single points in VASP, in rev-vdW-DF2, optB88-vdW, BEEF-vdW, 3 runs (80 to 114 atoms): 756 to 2,005 s each on 32 vCPUs (AMD EPYC, Intel Xeon).", "single points in VASP, in r²SCAN+rVV10, 6 runs (32 to 114 atoms): 551 to 1,917 s each on 32 vCPUs (AMD EPYC, Intel Xeon).", "single points in VASP, in rev-vdW-DF2, with spin, 2 runs (82 to 114 atoms): 414 to 829 s each on 32 vCPUs (AMD EPYC).", "single points in VASP, in rev-vdW-DF2, optB88-vdW, BEEF-vdW, 3 runs (32 to 49 atoms): 689 to 1,126 s each on 16 vCPUs (AMD EPYC).", "search over packings with the learned potential PET-MAD-S and D3, 10 runs (45 to 49 atoms): 181 to 348 s each on 16 vCPUs (AMD EPYC, Intel Xeon).", "single points in VASP, in rev-vdW-DF2, with spin (49 atoms): 459 s on 16 vCPUs (AMD EPYC)."]}